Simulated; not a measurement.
{"film": "amorphous InGaZnO₄ of low density (5.53 g/cm³)", "defect": "one added Cl", "series": "Added Cl atoms in amorphous InGaZnO₄ of low density (5.53 g/cm³), from site to site", "method": "Plane-wave PAW DFT in our DFT code, at the one k-point (¼, ¼, ¼) and at the film's own fixed lattice. r²SCAN found the structures, with the middle of a smooth cutoff at 330 eV in the searches and then at 540 eV. HSE06, DD-PBE0 and HISS are single points at those structures, at 510 eV. DD-PBE0 has 1/ε∞ = 0.292 of exact exchange, by the film's calculated ε∞, and HISS is a double range-separated hybrid. An even number of electrons was relaxed without spin, and then tested for a lower magnetic state in r²SCAN, but not in the hybrids. \"HSE06, relaxed\" is no single point, but has each structure converged again in HSE06. At each charge DFT relaxed starting structures about the site. Where a first round of those gave a form of the wanted sort, with an even number of electrons, a learned potential proposed more. The lowest form of that sort was taken, which needn't be the lowest in the cell. Where hops were searched, it then settled, step by step, into any lower minimum that it reaches with its charge kept, either over less than 0.2 eV or, if that minimum is no hop away, by a way no higher than its lowest hop. The film wasn't annealed about it. Only the ion Cl⁻ was searched, between the film's atoms or in the place of an O that it pushes out. The first starts lay within about 3.5 Å of the chosen O, and were followed wherever they relaxed to. A hop moves the defect by over 1.5 Å, or changes which anions are bonded to each other. It keeps its charge all the way, and in r²SCAN has a barrier back of at least 0.15 eV. Ways on which the charge leaves for a band weren't aimed at, and don't count. A move of under 2.5 Å counts only if the ion both loses a metal and gains one. Changing places with an O was hardly searched. A hop may only cross the void that it's in, and leaving that can take several times as much, so the lowest doesn't show how mobile it is. A hop's barrier is r²SCAN's highest saddle over the start, with no zero-point energy or correction for images. Where it has several, those within 0.1 eV of that one were tested too, and some lower ones, as where its prefactor is large. Its rate adds the waiting time over any of them that lengthens the wait by a quarter or more in some method. An untested one may still be the slowest. A rate is along that one way, and counts no time in any minimum but the start. A hop's end may fall further. A single hop may be undone, so these aren't the activation energies of diffusion. Climbing-image nudged elastic bands (NEBs) ran towards the likeliest neighbouring minima. A saddle was sought at each hump, and any that converged was relaxed down both sides, until saddles, or NEBs with no hump, joined the two ends, or a few rounds had run. The lowest hops found are given, with each sort of end in turn. Rates are from harmonic transition-state theory with quantum modes and no thermal expansion, times Skodje and Truhlar's tunnelling factor for a parabolic barrier. A prefactor is one saddle's rate divided by exp(−barrier/kT), so it includes the zero-point energy, which the barrier leaves out. Every method's rate has r²SCAN's prefactor, in which any other mode within 15 cm⁻¹ of zero counts as 15. The modes are the whole cell's, at the lower cutoff. Structures and charges are r²SCAN's. A way that was still unjoined after a few rounds of NEBs was dropped, unless those put it under every joined hop, in which case more were run. In, Ga and Zn count as bonded to O, F or N within 2.65, 2.35 and 2.5 Å, and to Cl within 0.35 more. Two anions are bonded within 2.1 Å, or 2.3 with Cl. A metal's count of O leaves out an added O₂. Its bond to O is broken or made if it passes that length by 0.15 Å on both sides.", "film's_making": "The film is modelled by 8 cubic, periodic and stoichiometric cells of 168 atoms, with no surface and no hydrogen of their own. A learned potential cooled each from a melt, at 10 K/ps from 1,900 to 700 K, in a swollen box that it then released, which left it less dense, with wider voids. r²SCAN relaxed the cells to zero pressure, though a cube keeps a shear stress of about 1 GPa, and aged them: it put a vacancy (neutral, and +2) or a proton at each O, or a hydride beside each metal atom, relaxed, undid that and relaxed again, and kept any form that was over 0.04 eV lower with no O–O or metal–metal bond. A wider search can still find lower ones. A sputtered or ALD film isn't made so, and its structure may differ.", "known_errors": "At 14 sites of seven such defects in two compositions, r²SCAN's search was repeated with about twice the starts and paths. Two, of F and Cl in an O's place, found lower starts and hadn't ended. Of the others' 14 lowest barriers, eight stayed within 0.05 eV, and six fell, by 3 to 23%, so a lower hop is often missed. Converged again in cells four times as large, in r²SCAN at the lower cutoff, 13 barriers moved by 0.06 eV (root mean square; 4% of their mean), and one of them by about 20%. Another, which moves 26 atoms, didn't converge there. At the same structures, 94 r²SCAN barriers, none of them O₂'s, differed in VASP by 0.05 eV (root mean square; 4% of their mean), and the oxide ion's by 9%. Against the RPA at the same structures, 131 barriers of F, Cl, N₂ and the oxide ion differed by 8% in r²SCAN, 4% in HSE06, 5% in DD-PBE0 and 14% in HISS (root mean squares, over their mean of 1.3 eV). These defects' prefactors weren't tested, and nor was the harmonic approximation.", "lab_check": "We know of no measured barrier or rate that is surely this defect's, so these values are unchecked.", "cell": {"atoms": "In24 Ga24 Zn24 O96", "side_Å": 12.94, "film's_density_g/cm³": 5.53}, "site": "cell 2, site 166, an O that was chosen at random, apart from its cell's others", "charges": [{"charge": "−1", "start": {"it_is": "a chloride ion", "its_anions": [{"atom": "Cl", "its_metals_(and_how_many_O_each_has)": "Zn at 2.30 Å (3 O), Zn at 2.51 Å (4 O), In at 2.77 Å (5 O)", "Bader_charge_e": -0.67}]}, "search": "21 relaxations at neighbouring places, 25 NEBs and 29 saddles, some of which may be the same", "hops": [{"hop": "Cl moves to another place", "its_move_Å": 1.54, "its_metals": {"kept": "InZn", "lost": "Zn", "gained": "Ga"}, "saddles_on_the_way": 1, "film's_change": {"furthest_move": "O by 1.81 Å", "move_over_0.5_Å": "4 O, 1 Cl, 1 Ga, 2 Zn and 1 In", "bonds_broken": "1 In–O, 2 Ga–O and 3 Zn–O", "bonds_made": "1 In–O and 2 Zn–O"}, "saddle": {"its_unstable_mode_moves_most": "O", "its_anions": [{"atom": "Cl", "its_metals_(and_how_many_O_each_has)": "Zn at 2.36 Å (3 O), In at 2.52 Å (4 O), Zn at 2.67 Å (4 O)", "Bader_charge_e": -0.65}], "moving_O's_metals": "Ga at 1.73 Å (3 O), Ga at 1.79 Å (5 O)", "atoms_within_3.5_Å_of_the_moving_O_xyz": "O 0.00 0.00 0.00; Ga -0.46 -1.66 -0.18; Ga -0.08 1.53 0.92; O 0.33 2.52 -0.66; O -0.15 0.20 2.80; O -0.54 -2.46 1.49; Cl -2.20 0.24 -1.93; O -0.18 -2.37 -1.80; O 2.45 -1.06 1.36; Zn -0.13 1.85 -2.44; Ga -1.47 -1.08 2.56; O -1.81 2.21 1.36; O 1.45 2.13 1.87; O -2.89 -0.76 1.47; In -3.27 0.87 0.26", "imaginary_wavenumber_cm⁻¹": 76}, "end": {"it_is": "a chloride ion", "its_anions": [{"atom": "Cl", "its_metals_(and_how_many_O_each_has)": "Ga at 2.40 Å (3 O), Zn at 2.50 Å (3 O), In at 2.60 Å (5 O)", "Bader_charge_e": -0.65}]}, "end_over_the_start_eV": {"r²SCAN": 1.22, "HSE06": 1.2, "DD-PBE0": 1.2, "HISS": 1.18, "HSE06, relaxed": 1.19}, "barrier_eV": {"r²SCAN": 1.5, "HSE06": 1.47, "DD-PBE0": 1.47, "HISS": 1.41, "HSE06, relaxed": 1.44}, "barrier's_range_across_methods": {"eV": 0.09, "percent_of_their_mean": 6}, "zero-point_change_eV": 0.01, "rates": {"100 °C": {"prefactor_THz": 290.0, "log10_of_the_rate_per_second": {"r²SCAN": -5.8, "HSE06": -5.4, "DD-PBE0": -5.4, "HISS": -4.6, "HSE06, relaxed": -5.0}, "range_in_decades": 1.2}, "250 °C": {"prefactor_THz": 380.0, "log10_of_the_rate_per_second": {"r²SCAN": 0.1, "HSE06": 0.4, "DD-PBE0": 0.4, "HISS": 1.0, "HSE06, relaxed": 0.7}, "range_in_decades": 0.8}, "400 °C": {"prefactor_THz": 430.0, "log10_of_the_rate_per_second": {"r²SCAN": 3.4, "HSE06": 3.6, "DD-PBE0": 3.6, "HISS": 4.0, "HSE06, relaxed": 3.8}, "range_in_decades": 0.6}}}, {"hop": "Cl moves to another place", "its_move_Å": 3.76, "its_metals": {"kept": "Zn", "lost": "InZn", "gained": "GaZn"}, "saddles_on_the_way": 1, "film's_change": {"furthest_move": "Cl by 3.76 Å", "move_over_0.5_Å": "1 Cl, 2 O and 1 Zn", "bonds_broken": "2 Zn–O", "bonds_made": "2 In–O and 1 Zn–O"}, "saddle": {"its_unstable_mode_moves_most": "Cl", "its_anions": [{"atom": "Cl", "its_metals_(and_how_many_O_each_has)": "Zn at 2.28 Å (3 O), Zn at 2.32 Å (3 O)", "Bader_charge_e": -0.69}], "atoms_within_3.5_Å_of_the_moving_Cl_xyz": "Cl 0.00 0.00 0.00; Zn 2.05 0.34 -0.95; Zn -2.21 0.57 0.41; O 0.36 -1.37 2.30; Ga 1.94 -0.41 2.03; O 1.05 0.09 -2.64; O -2.12 1.39 -1.29; O 2.93 -0.60 0.47; In -0.94 0.70 -2.80; Zn 0.17 -2.88 1.16; O -1.90 1.42 2.06; O 1.96 1.49 2.15; In 0.02 2.27 2.43; O -3.27 -1.00 0.32", "imaginary_wavenumber_cm⁻¹": 90}, "end": {"it_is": "a chloride ion", "its_anions": [{"atom": "Cl", "its_metals_(and_how_many_O_each_has)": "Zn at 2.32 Å (3 O), Zn at 2.58 Å (4 O), Ga at 2.66 Å (5 O)", "Bader_charge_e": -0.69}]}, "end_over_the_start_eV": {"r²SCAN": 0.44, "HSE06": 0.46, "DD-PBE0": 0.46, "HISS": 0.49, "HSE06, relaxed": 0.45}, "barrier_eV": {"r²SCAN": 1.61, "HSE06": 1.69, "DD-PBE0": 1.72, "HISS": 1.81, "HSE06, relaxed": 1.68}, "barrier's_range_across_methods": {"eV": 0.2, "percent_of_their_mean": 12}, "zero-point_change_eV": -0.02, "rates": {"100 °C": {"prefactor_THz": 7.8, "log10_of_the_rate_per_second": {"r²SCAN": -8.9, "HSE06": -9.9, "DD-PBE0": -10.4, "HISS": -11.5, "HSE06, relaxed": -9.8}, "range_in_decades": 2.6}, "250 °C": {"prefactor_THz": 7.4, "log10_of_the_rate_per_second": {"r²SCAN": -2.7, "HSE06": -3.4, "DD-PBE0": -3.7, "HISS": -4.6, "HSE06, relaxed": -3.3}, "range_in_decades": 1.9}, "400 °C": {"prefactor_THz": 7.2, "log10_of_the_rate_per_second": {"r²SCAN": 0.8, "HSE06": 0.2, "DD-PBE0": 0.0, "HISS": -0.7, "HSE06, relaxed": 0.3}, "range_in_decades": 1.5}}}], "barriers_of_the_other_hops_that_were_found,_in_r²SCAN_at_the_lower_cutoff_eV": [2.02, 2.25, 2.42]}], "note_on_the_runs": "A run of rough relaxations has up to four, with the time of all and the steps of the longest.", "run_times": ["rough r²SCAN relaxations of a search, in our DFT code, 6 runs (169 atoms): 393 to 3,207 s each on 4 vCPUs (AMD EPYC, Intel Xeon).", "rough r²SCAN bands, with their saddles and descents, in our DFT code, 25 runs (169 atoms): 286 to 11,319 s each on 4 vCPUs (AMD EPYC, Intel Xeon).", "r²SCAN saddle search and single point, in our DFT code, 2 runs (169 atoms): 449 to 520 s each on 8 vCPUs (Intel Xeon).", "single points in HSE06, DD-PBE0, HISS, with the search for lower states, in our DFT code, 4 runs (169 atoms): 43 to 63 s each on one H100.", "HSE06 saddle search and single point, in our DFT code, 2 runs (169 atoms): 38 to 41 s each on one H100.", "r²SCAN relaxation and single point, in our DFT code, 2 runs (169 atoms): 243 to 367 s each on 8 vCPUs (AMD EPYC, Intel Xeon).", "HSE06 relaxation and single point, in our DFT code, 2 runs (169 atoms): 26 to 28 s each on one H100.", "the whole cell's rough r²SCAN force constants, by finite differences, in our DFT code, 3 runs (169 atoms): 185 to 203 s each on one H100."]}